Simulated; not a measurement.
{"title": "Ordered monolayers of R–SH (R = octadecyl) on bare Nb(110)", "method": "Plane-wave PAW DFT in VASP 6.6.1, at 0 K with no vibrations. rev-vdW-DF2 relaxed the structures, and r²SCAN+rVV10, optB88-vdW and BEEF-vdW are single points on those. The three vdW-DFs use VASP's recommended PAW datasets at 500 eV, and r²SCAN+rVV10 harder ones at 600 eV. The single points have real-space projectors, a dipole correction and on a metal a finer mesh of k-points than the relaxations. Smearing is Gaussian, of 0.15 eV on a metal and otherwise 0.03, and energies are extrapolated to none. At each density, rigid molecules with extended chains were packed from random starts, the learned potential PET-MAD-S with D3 relaxed and varied the best of those, and DFT relaxed the lowest few. The free molecule is the lowest of up to four conformers, with its chain extended.", "known_errors": "This kind of calculation missed our marks against measured monolayers, each of which was compared at its measured density, or else at the one with the lowest energy per molecule. For 33 layers the change of work function was off by 0.5 to 0.6 eV (69 to 87%, by the functional), mostly too negative, which is about as poor as guessing one value. Only 8 of those were measured from a clean face, and there rev-vdW-DF2 was off by 0.4 eV (56%). The tilts of 22 were off by 23° (109%), mostly too large. The thicknesses of 13 were off by 18%, and the densities of 18 by 19%, both mostly too small. The energies are unchecked. A second, harder search of 55 random layers found a packing over 0.1 eV lower for 3 of them, by up to 0.3 eV (16%). It moved their changes of work function, which depend strongly on the packing, by about 0.14 eV (12%) on average, and by up to 1.6 eV. Finer k-points moved 16 layers' energies by at most 0.02 eV (0.3% on average). The layer is a perfect crystal with at most three molecules in its cell, on a flat face. So small a cell can space the heads unevenly, which overstates a layer's crowding. A real layer has disordered chains, domains and pinholes, and may rebuild the face, as thiolates do on Cu, Ag and Au by binding adatoms. The search started from the stated form of the head, with acidic protons free to move, so another form may be lower. No barrier to forming the layer, or to its falling apart, was calculated. The energies leave out the entropy that a gas loses on binding, and any solvent, so they don't by themselves say which density forms. ", "face": {"name": "bare Nb(110)", "made": "The slab was cut from the bulk crystal, with 4 atomic layers. The lowest 2 are held at the bulk's places. It keeps the lattice constants of r²SCAN+rVV10, and was relaxed again in each layer's own cell."}, "molecule": {"formula": "C₁₈H₃₈S", "smiles": "SCCCCCCCCCCCCCCCCCC", "R": "octadecyl"}, "equation": "R–SH → RS* + ½ H₂", "notation": "* marks what is on the face, and a negative energy is downhill from the clean face and the gas. A tilt is from the face's normal, and the thickness runs from the clean face's highest atom to each molecule's highest, both other than H, and is averaged over the cell's molecules. The change of work function is that of the vacuum level over the face, against that under the slab.", "layers": [{"molecules_per_nm²": 5.21, "area_per_molecule_Å²": 19.2, "molecules_in_the_cell": 2, "k_points": "5×9", "energy_of_the_equation_per_molecule_eV": {"rev-vdW-DF2": -4.02, "r²SCAN+rVV10": -4.25, "optB88-vdW": -4.6, "BEEF-vdW": -3.4}, "energy_per_area_in_rev-vdW-DF2_eV_per_nm²": -20.9, "change_of_work_function_eV": {"rev-vdW-DF2": -2.26, "r²SCAN+rVV10": -2.44, "optB88-vdW": -2.22, "BEEF-vdW": -2.14}, "work_function_of_the_clean_slab_eV": {"rev-vdW-DF2": 4.68, "r²SCAN+rVV10": 4.67, "optB88-vdW": 4.7, "BEEF-vdW": 4.68}, "tilt_of_each_tail_degrees": [25, 26], "thickness_Å": 23.0, "gauche_bonds_within_the_cell's_tails": 0, "each_molecule's_bonds_to_the_face_Å": ["S–Nb 2.43, S–Nb 2.44, S–Nb 2.64, S–Nb 2.98", "S–Nb 2.45, S–Nb 2.49, S–Nb 2.65, S–Nb 3.16"], "packings_relaxed_with_the_potential": 80, "DFT's_other_packings_above_it_eV_per_molecule": [0.02, 0.02]}, {"molecules_per_nm²": 4.34, "area_per_molecule_Å²": 23.0, "molecules_in_the_cell": 1, "k_points": "8×10", "energy_of_the_equation_per_molecule_eV": {"rev-vdW-DF2": -4.19, "r²SCAN+rVV10": -4.42, "optB88-vdW": -4.72, "BEEF-vdW": -3.73}, "energy_per_area_in_rev-vdW-DF2_eV_per_nm²": -18.2, "change_of_work_function_eV": {"rev-vdW-DF2": -2.13, "r²SCAN+rVV10": -2.28, "optB88-vdW": -2.1, "BEEF-vdW": -2.01}, "work_function_of_the_clean_slab_eV": {"rev-vdW-DF2": 4.68, "r²SCAN+rVV10": 4.68, "optB88-vdW": 4.71, "BEEF-vdW": 4.68}, "tilt_of_each_tail_degrees": [37], "thickness_Å": 20.5, "gauche_bonds_within_the_cell's_tails": 0, "each_molecule's_bonds_to_the_face_Å": ["S–Nb 2.44, S–Nb 2.44, S–Nb 2.74, S–Nb 2.75"], "packings_relaxed_with_the_potential": 61, "DFT's_other_packings_above_it_eV_per_molecule": [0.04, 0.04]}, {"molecules_per_nm²": 3.72, "area_per_molecule_Å²": 26.9, "molecules_in_the_cell": 2, "k_points": "4×9", "energy_of_the_equation_per_molecule_eV": {"rev-vdW-DF2": -4.17, "r²SCAN+rVV10": -4.4, "optB88-vdW": -4.69, "BEEF-vdW": -3.7}, "energy_per_area_in_rev-vdW-DF2_eV_per_nm²": -15.5, "change_of_work_function_eV": {"rev-vdW-DF2": -1.89, "r²SCAN+rVV10": -2.03, "optB88-vdW": -1.87, "BEEF-vdW": -1.78}, "work_function_of_the_clean_slab_eV": {"rev-vdW-DF2": 4.7, "r²SCAN+rVV10": 4.68, "optB88-vdW": 4.71, "BEEF-vdW": 4.68}, "tilt_of_each_tail_degrees": [47, 48], "thickness_Å": 17.8, "gauche_bonds_within_the_cell's_tails": 0, "each_molecule's_bonds_to_the_face_Å": ["S–Nb 2.42, S–Nb 2.44, S–Nb 2.68, S–Nb 2.82", "S–Nb 2.44, S–Nb 2.47, S–Nb 2.70, S–Nb 2.84"], "packings_relaxed_with_the_potential": 78, "DFT's_other_packings_above_it_eV_per_molecule": [0.02, 0.12]}], "between_the_densities": {"molecules_per_nm²_with_the_lowest_energy_per_molecule": {"rev-vdW-DF2": 4.34, "r²SCAN+rVV10": 4.34, "optB88-vdW": 4.34, "BEEF-vdW": 4.34}, "one_density_is_within_0.05_eV_of_the_lowest_in_every_method": true, "energy_of_each_added_molecule_eV": {"from 3.72 to 4.34 per nm²": {"rev-vdW-DF2": -4.3, "r²SCAN+rVV10": -4.5, "optB88-vdW": -4.9, "BEEF-vdW": -3.9}, "from 4.34 to 5.21 per nm²": {"rev-vdW-DF2": -3.1, "r²SCAN+rVV10": -3.4, "optB88-vdW": -4.0, "BEEF-vdW": -1.8}}, "note": "An added molecule's energy is a small difference between two layers, which magnifies their errors several times."}, "structure_of_one_layer": {"molecules_per_nm²": 4.34, "cell_Å": [[0.951, 5.379, 0.0], [-3.804, 2.69, 0.0], [0.0, 0.0, 48.0]], "atoms_Å": ["Nb -2.85 4.03 1.00 held", "Nb -1.90 5.38 3.33 held", "Nb -1.87 1.39 5.64", "Nb -0.95 2.69 8.12", "Nb 0.00 4.03 1.00 held", "Nb 0.00 0.00 3.33 held", "Nb -2.85 4.03 5.69", "Nb -1.82 5.48 7.91", "Nb -1.90 1.34 1.00 held", "Nb -0.95 2.69 3.33 held", "Nb -0.03 3.99 5.64", "Nb -0.07 -0.11 7.91", "S -2.84 4.04 9.58", "C -2.96 4.20 11.43", "C -4.30 3.72 11.96", "C -4.50 4.09 13.43", "C -5.84 3.64 14.00", "C -6.04 4.07 15.45", "C -7.38 3.63 16.05", "C -7.58 4.10 17.49", "C -8.92 3.66 18.09", "C -9.11 4.14 19.53", "C -10.44 3.70 20.14", "C -10.63 4.18 21.58", "C -11.95 3.74 22.20", "C -12.14 4.21 23.64", "C -13.46 3.77 24.27", "C -13.64 4.24 25.71", "C -14.95 3.78 26.35", "C -15.13 4.25 27.79", "C -16.43 3.76 28.41", "H -2.11 3.64 11.85", "H -2.81 5.28 11.62", "H -4.38 2.62 11.81", "H -5.12 4.15 11.34", "H -4.41 5.19 13.54", "H -3.67 3.67 14.04", "H -5.92 2.54 13.93", "H -6.66 4.05 13.38", "H -5.22 3.67 16.08", "H -5.96 5.18 15.52", "H -8.21 4.02 15.42", "H -7.46 2.53 16.00", "H -7.50 5.20 17.53", "H -6.75 3.71 18.12", "H -9.75 4.04 17.47", "H -8.99 2.56 18.06", "H -9.03 5.24 19.57", "H -8.28 3.76 20.16", "H -11.27 4.08 19.52", "H -10.52 2.60 20.11", "H -9.79 3.80 22.21", "H -10.56 5.28 21.62", "H -12.79 4.11 21.58", "H -12.02 2.63 22.17", "H -12.07 5.32 23.67", "H -11.30 3.85 24.26", "H -13.52 2.66 24.23", "H -14.30 4.13 23.65", "H -12.78 3.89 26.32", "H -13.59 5.35 25.74", "H -15.80 4.13 25.74", "H -15.00 2.67 26.31", "H -15.09 5.35 27.82", "H -14.27 3.90 28.40", "H -16.56 4.13 29.44", "H -16.47 2.66 28.44", "H -17.30 4.10 27.83"]}, "run_times": ["rev-vdW-DF2 relaxation of a molecule in VASP, with the learned potential PET-MAD-S choosing the steps, 2 runs (57 atoms): 484 to 577 s each on 32 vCPUs (AMD EPYC).", "single points of a molecule in VASP, in rev-vdW-DF2, optB88-vdW, BEEF-vdW (57 atoms): 556 s on 32 vCPUs (AMD EPYC).", "single points of a molecule in VASP, in r²SCAN+rVV10 (57 atoms): 564 s on 32 vCPUs (AMD EPYC).", "rev-vdW-DF2 relaxation of a molecule in VASP, with the learned potential PET-MAD-S choosing the steps (2 atoms): 160 s on 8 vCPUs (AMD EPYC).", "single points of a molecule in VASP, in rev-vdW-DF2, optB88-vdW, BEEF-vdW (2 atoms): 206 s on 8 vCPUs (AMD EPYC).", "single points of a molecule in VASP, in r²SCAN+rVV10 (2 atoms): 183 s on 8 vCPUs (AMD EPYC).", "search over packings with the learned potential PET-MAD-S and D3, 2 runs (132 to 140 atoms): 427 to 970 s each on 32 vCPUs (AMD EPYC, Intel Xeon).", "rev-vdW-DF2 relaxation in VASP, with the learned potential PET-MAD-S choosing the steps, 11 runs (68 to 140 atoms): 1,193 to 17,474 s each on 32 vCPUs (AMD EPYC, Intel Xeon).", "rev-vdW-DF2 relaxation in VASP, with the learned potential PET-MAD-S choosing the steps, 9 runs (12 to 28 atoms): 1,059 to 3,289 s each on 16 vCPUs (AMD EPYC, Intel Xeon).", "single points in VASP, in rev-vdW-DF2, optB88-vdW, BEEF-vdW, 6 runs (68 to 140 atoms): 2,396 to 8,722 s each on 32 vCPUs (AMD EPYC, Intel Xeon).", "single points in VASP, in rev-vdW-DF2, optB88-vdW, BEEF-vdW, 6 runs (12 to 28 atoms): 2,241 to 7,513 s each on 16 vCPUs (AMD EPYC).", "single points in VASP, in r²SCAN+rVV10, 6 runs (12 to 140 atoms): 1,751 to 9,550 s each on 32 vCPUs (AMD EPYC).", "single points in VASP, in rev-vdW-DF2, with spin, 3 runs (68 to 140 atoms): 1,260 to 3,004 s each on 32 vCPUs (AMD EPYC, Intel Xeon).", "search over packings with the learned potential PET-MAD-S and D3 (68 atoms): 248 s on 16 vCPUs (Intel Xeon)."]}